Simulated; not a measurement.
{"subject": "Segregation of P to the Σ17 (530)[001] symmetric tilt boundary of Mo (bcc)", "series": ["Guests at the Σ17 (530)[001] symmetric tilt boundary of Mo (bcc), in which the guest changes", "P at the grain boundaries of Mo (bcc), in which the boundary changes", "P at the Σ17 (530)[001] symmetric tilt boundary of bcc metals, in which the host changes"], "method": "Plane-wave PAW r²SCAN, at a cutoff of 450 eV, with no spin–orbit coupling, zero-point energy or entropy. The periodic cell has 144 sites and one guest for every 0.87 nm² of the boundary, 9.5 Å from its images. Its size is fixed, and its second boundary, whose atoms are held, is 13.2 Å away. The learned potential PET-MAD proposed forms at the boundary from 62 starts. r²SCAN relaxed 6 of those forms, mostly the likeliest to be lowest. The perfect crystal, in a cell of 128 sites, was searched likewise. The starts had the guest both on sites and in holes, and an atom that it replaces goes to the perfect crystal. A guest beside a vacancy wasn't tried, and a large one may lie lower there. Relaxations ran to 0.015 eV/Å, looser than the program's default, on 4 k-points with a Gaussian smearing of 0.25 eV. Each energy is a single point on 25 k-points, at a smearing of 0.15 eV, with a search for lower electronic states, extrapolated to no smearing. In those the program solves a few k-points and interpolates to the rest, which isn't its default, and the search's trials take a coarser mesh. The other cells' meshes are about as dense. The other methods are such single points on r²SCAN's lowest structures, scaled to their own volume of Mo: PBEsol (300 eV, lengths × 0.9932) and RPBE (300 eV, lengths × 1.008). Neighbours are an element's atoms up to 1.25 times as far as its nearest. A segregation energy is a form's energy less that of the guest's lowest form in the perfect crystal, so a negative one means that the boundary binds it. Whether the guest would dissolve or precipitate isn't tested.", "known_errors": "In our tests on 14 cases in metals, twice the area moved the lowest segregation energy by 0.04 eV on average (6% of the mean size, and at most 0.20 eV), and the change in the work of separation by 0.05 eV on average (5% of the mean size, and at most 0.39 eV). Harder searches on other potentials found a form over 0.05 eV lower, in the bulk or at the boundary, in none of 40 random cases, and on the faces in 1 of 40.", "lab_check": "This sort missed its lab check, of segregation energies in metals. Differences between guests' enthalpies in one metal were off by 0.43 eV, or 139% of their measured size. The median of three of our higher-energy boundaries stood for a polycrystal. Ours is the lowest site's energy at 0 K, while a measurement is made hot, and averages over many sites.", "clean_boundary": {"method": "r²SCAN", "crystal": "bcc", "sigma": 17, "disorientation_deg": 28.07, "energy_J_m2": 2.053, "excess_volume_A": 0.22, "work_of_separation_J_m2": 4.55, "roomiest_hole_radius_A": 2.0, "roomiest_hole_radius_in_the_bulk_A": 1.76, "repeat_in_coincidence_cells": 1, "found_by": "A search of 2,924 trials on interatomic potentials, ranked by the learned PET-MAD, varied the grains' slide, the boundary's number of atoms and its repeat, at the crystal's composition. r²SCAN relaxed the lowest candidates, and this is the lowest of those that ended soundly, or the simplest that ties with it."}, "in_the_perfect_crystal": [{"form": "in place of Mo", "r²SCAN": {"site_without_the_guest": {"neighbours": "14 Mo at a mean 2.91 Å", "Voronoi_volume_A3": 15.6}, "guest_to_neighbours_A": {"Mo": [2.72, 2.72, 2.72, 2.72, 2.72, 2.72, 2.72, 2.72, 3.14, 3.14, 3.14, 3.14, 3.14, 3.14]}, "guest_Voronoi_volume_A3": 15.5, "largest_move_of_the_host_A": 0.01, "guest_Bader_charge_e": -1.04}}], "at_the_boundary": [{"form": "interstitial, 0.5 Å from the plane", "such_places_per_nm2": 6.91, "r²SCAN": {"nearest_site_of_the_clean_cell_A": 1.61, "guest_to_neighbours_A": {"Mo": [2.28, 2.29, 2.43, 2.44, 2.54, 2.55, 2.57, 2.61]}, "guest_Voronoi_volume_A3": 12.4, "largest_move_of_the_host_A": 0.69, "guest_Bader_charge_e": -1.22, "segregation_energy_eV": -1.88}}, {"form": "interstitial, 1.4 Å from the plane", "such_places_per_nm2": 6.91, "r²SCAN": {"nearest_site_of_the_clean_cell_A": 1.2, "guest_to_neighbours_A": {"Mo": [2.27, 2.35, 2.4, 2.55, 2.6, 2.64, 2.67, 2.67, 2.7]}, "guest_Voronoi_volume_A3": 12.9, "largest_move_of_the_host_A": 1.13, "guest_Bader_charge_e": -1.17, "segregation_energy_eV": -1.49}}, {"form": "in place of Mo, 0.5 Å from the plane", "such_places_per_nm2": 6.91, "r²SCAN": {"site_without_the_guest": {"neighbours": "8 Mo at a mean 2.73 Å", "Voronoi_volume_A3": 15.9}, "guest_off_that_site_A": 0.34, "guest_to_neighbours_A": {"Mo": [2.38, 2.41, 2.49, 2.58, 2.74, 2.89, 2.97, 2.97]}, "guest_Voronoi_volume_A3": 15.0, "largest_move_of_the_host_A": 0.19, "guest_Bader_charge_e": -1.07, "segregation_energy_eV": -1.39}}, {"form": "in place of Mo, 1.6 Å from the plane (the tightest site)", "such_places_per_nm2": 6.91, "r²SCAN": {"site_without_the_guest": {"neighbours": "8 Mo at a mean 2.71 Å", "Voronoi_volume_A3": 15.4}, "guest_to_neighbours_A": {"Mo": [2.37, 2.43, 2.51, 2.59, 2.66, 2.69, 2.87, 2.88]}, "guest_Voronoi_volume_A3": 14.4, "largest_move_of_the_host_A": 0.25, "guest_Bader_charge_e": -1.08, "segregation_energy_eV": -1.28}}, {"form": "in place of Mo, 2.6 Å from the plane", "such_places_per_nm2": 6.91, "r²SCAN": {"site_without_the_guest": {"neighbours": "12 Mo at a mean 2.85 Å", "Voronoi_volume_A3": 15.5}, "guest_off_that_site_A": 0.35, "guest_to_neighbours_A": {"Mo": [2.37, 2.45, 2.47, 2.57, 2.69, 2.74, 2.85, 2.86, 2.9]}, "guest_Voronoi_volume_A3": 14.2, "largest_move_of_the_host_A": 0.53, "guest_Bader_charge_e": -1.1, "segregation_energy_eV": -1.07}}, {"form": "near a site of Mo, whose atom it has pushed into a hole, 2.5 Å from the plane", "such_places_per_nm2": 6.91, "r²SCAN": {"site_without_the_guest": {"neighbours": "14 Mo at a mean 2.96 Å", "Voronoi_volume_A3": 16.7}, "guest_off_that_site_A": 0.97, "guest_to_neighbours_A": {"Mo": [2.26, 2.36, 2.39, 2.53, 2.64, 2.64, 2.65, 2.69, 2.82]}, "guest_Voronoi_volume_A3": 13.1, "largest_move_of_the_host_but_for_the_pushed_atom_A": 0.69, "guest_Bader_charge_e": -1.13, "segregation_energy_eV": -0.88}}], "lowest_form": {"segregation_energy_eV": {"r²SCAN": -1.88, "PBEsol": -1.6, "RPBE": -1.75}, "agreement": "The methods agree on the sign. In r²SCAN, PBEsol and RPBE the boundary binds the guest. They span 0.28 eV, or 15% of the largest."}, "cohesion": {"method": "The cell is parted at the weakest cut that was found for the clean boundary (others may be as weak) by 13 Å of vacuum, with a dipole correction, and relaxed. The change in the work of separation is the guest's energy on the faces less that in its lowest form at the boundary (Rice and Wang's measure), so a positive one strengthens it and a negative one embrittles it. This is ideal brittle parting, with no plasticity, and it matters only as far as the guest gathers there. r²SCAN relaxed 1 of the potential's forms on the faces.", "lab_check": "This sort passed its lab check, of the sign of a guest's effect on cohesion in metals. Most of those measurements are loose, and the size of the change is unchecked.", "with_the_guest_in_its_lowest_form_on_or_just_under_either_face": {"form": "added, 0.3 Å beyond the outermost plane of a face", "r²SCAN": {"guest_to_neighbours_A": {"Mo": [2.47, 2.47, 2.52, 2.52, 2.64]}, "largest_move_of_the_host_A": 0.13, "guest_Bader_charge_e": -1.03, "change_in_work_function_eV": 0.09, "segregation_energy_eV": -3.39}, "change_in_work_of_separation_eV_per_guest": {"r²SCAN": -1.51, "PBEsol": -1.41, "RPBE": -1.39}, "at_this_coverage": {"r²SCAN": {"J_m2": -0.28, "percent_of_the_clean_work": -6.1}}, "agreement": "The methods agree on the sign. In r²SCAN, PBEsol and RPBE it lowers the work of separation of the boundary. They span 0.12 eV, or 8% of the largest."}, "with_the_guest_left_where_that_cut_finds_it": "the same form"}, "structure": {"about": "The lowest form at the boundary, relaxed in r²SCAN, in Å, from the guest outwards. The boundary is normal to z.", "cell": [[9.452, 0.0, 0.0], [4.726, 9.186, 0.0], [0.0, 0.0, 26.369]], "atoms": "P 0.00 0.00 0.00; Mo -1.32 0.76 1.70; Mo 1.29 0.86 -1.68; Mo 1.58 -1.84 -0.03; Mo -1.62 -1.83 0.00; Mo 1.96 0.74 1.45; Mo -1.94 0.82 -1.44; Mo -0.23 -1.39 -2.15; Mo 0.20 -1.51 2.12; Mo 0.51 2.92 1.08; Mo -0.50 3.02 -1.12; Mo 2.94 -1.36 -2.12; Mo 0.36 1.22 3.68; Mo -2.96 -1.49 2.11; Mo -0.36 1.37 -3.70; Mo -0.03 -4.00 -0.06; Mo -2.64 2.93 1.10; Mo 2.66 3.01 -1.11; Mo -3.38 -1.33 -2.09; Mo 3.35 -1.47 2.08; Mo 1.26 -0.79 -4.25; Mo -1.28 -0.95 4.24; Mo 1.30 -3.52 -2.55; Mo -4.27 0.73 1.35; Mo 4.28 0.82 -1.40; Mo -1.32 -3.64 2.50; Mo -1.90 -0.78 -4.21; Mo 1.88 -0.93 4.19; Mo -1.86 -3.51 -2.54; Mo 1.83 -3.64 2.51; Mo 3.67 2.88 1.09; Mo -1.21 3.44 3.16; Mo -2.85 1.23 3.72; Mo 2.83 1.37 -3.73; Mo 1.21 3.58 -3.17; Mo 1.94 3.43 3.13; Mo -4.76 -1.73 -0.01; Mo -3.20 -3.96 -0.05; Mo -1.95 3.56 -3.14; Mo 3.49 1.21 3.63; Mo -3.50 1.35 -3.66; Mo -0.33 -2.95 -4.76; Mo 0.31 -3.10 4.72; Mo -4.43 -0.93 4.19; Mo -1.24 1.76 5.82; Mo 2.82 -2.95 -4.75; Mo 1.23 1.95 -5.83; Mo -4.48 -3.64 2.49; Mo -2.84 -3.11 4.72; Mo 1.92 1.76 5.80; Mo 0.34 -0.41 6.35; Mo -0.35 -0.22 -6.37; Mo -1.93 1.94 -5.81; Mo 4.36 3.57 -3.14; Mo -3.48 -2.94 -4.74; Mo 0.34 3.93 5.26; Mo 5.79 2.96 -1.10; Mo -5.04 -0.78 -4.20; Mo -4.99 -3.52 -2.54; Mo -0.35 4.10 -5.29; Mo 5.09 3.43 3.13; Mo -2.82 -0.42 6.36; Mo 2.81 -0.23 -6.38; Mo 3.48 -0.41 6.35; Mo 2.80 4.10 -5.29; Mo -3.50 -0.22 -6.37; Mo 1.22 -2.39 -6.90; Mo 3.49 3.93 5.25; Mo -1.23 -2.58 6.88; Mo -6.33 -3.98 -0.07; Mo 4.38 1.94 -5.82; Mo -1.93 -2.38 -6.89; Mo 1.92 -2.57 6.87; Mo 5.06 1.76 5.81; Mo -5.99 -3.10 4.72; Mo 0.36 2.28 7.95; Mo -0.37 2.50 -7.98; Mo -4.38 -2.57 6.87; Mo -1.22 0.12 8.50; Mo 1.23 0.35 -8.50; Mo 1.93 0.12 8.50; Mo -1.92 0.35 -8.50; Mo -2.79 2.28 7.95; Mo -0.37 -4.54 -7.45; Mo -1.22 4.46 7.42; Mo 2.78 2.49 -7.98; Mo 1.93 4.46 7.42; Mo -5.08 -2.38 -6.89; Mo 5.95 4.09 -5.29; Mo 3.51 2.28 7.94; Mo -0.35 -1.85 -9.03; Mo 0.36 -2.04 9.03; Mo 6.64 3.94 5.27; Mo -3.52 -4.53 -7.45; Mo -4.38 0.12 8.51; Mo 4.39 0.35 -8.50; Mo 2.80 -1.85 -9.04; Mo -2.79 -2.05 9.03; Mo -3.50 -1.85 -9.03; Mo 3.51 -2.04 9.03; Mo 5.08 4.46 7.42; Mo 5.94 2.49 -7.97; Mo 1.14 -3.97 -9.63; Mo -1.18 -4.20 9.55; Mo -1.17 2.79 10.07; Mo 1.12 3.03 -10.09; Mo -2.01 -3.96 -9.63; Mo 1.97 -4.20 9.55; Mo 1.98 2.79 10.07; Mo 0.31 0.66 10.69; Mo -2.03 3.03 -10.09; Mo -0.29 0.89 -10.71; Mo -6.67 -4.53 -7.45; Mo -2.84 0.66 10.69; Mo 2.86 0.89 -10.71; Mo 1.33 -1.25 -11.05; Mo 3.46 0.66 10.68; Mo -1.82 -1.25 -11.05; Mo -3.44 0.89 -10.71; Mo -4.33 -4.20 9.55; Mo -1.26 -1.54 11.14; Mo 4.27 3.03 -10.09; Mo 1.89 -1.54 11.14; Mo -5.16 -3.96 -9.63; Mo 5.13 2.79 10.07; Mo -4.41 -1.54 11.14; Mo -4.97 -1.25 -11.05; Mo 0.50 -3.70 11.76; Mo -0.70 -3.48 -12.01; Mo 0.54 3.34 12.10; Mo -2.65 -3.70 11.76; Mo -0.65 3.50 -12.14; Mo 2.45 -3.48 -12.01; Mo -2.61 3.34 12.10; Mo 2.50 3.50 -12.14; Mo -3.85 -3.48 -12.01; Mo 3.69 3.34 12.10; Mo -1.49 1.11 13.06; Mo 1.66 1.11 13.06; Mo 0.14 -1.10 -13.18; Mo -3.01 -1.10 -13.18; Mo -5.80 -3.70 11.76; Mo 3.29 -1.10 -13.18; Mo 5.65 3.50 -12.14; Mo 4.81 1.11 13.06"}, "run_times": ["relaxations with the learned potential PET-MAD, which propose the guest's sites, 3 runs (128 to 144 atoms): 111 to 274 s each on 16 vCPUs (AMD EPYC).", "r²SCAN relaxation, 15 runs (128 to 145 atoms): 177 to 1,351 s each on 8 vCPUs (AMD EPYC, Intel Xeon).", "r²SCAN single point, with a search for lower electronic states, in the DFT code, 8 runs (128 to 145 atoms): 340 to 1,529 s each on 16 vCPUs (AMD EPYC, Intel Xeon).", "r²SCAN single point, with a search for lower electronic states, in the DFT code, 2 runs (128 to 144 atoms): 34 to 78 s each on one H200.", "PBEsol stresses of the perfect crystal, for its lattice, in the DFT code (1 atoms): 5 s on 16 vCPUs (AMD EPYC).", "PBEsol single point, with a search for lower electronic states, in the DFT code, 3 runs (128 to 144 atoms): 23 to 26 s each on one H200.", "PBEsol single point, with a search for lower electronic states, in the DFT code, 2 runs (128 to 145 atoms): 144 to 754 s each on 16 vCPUs (AMD EPYC, Intel Xeon).", "RPBE stresses of the perfect crystal, for its lattice, in the DFT code (1 atoms): 4 s on 16 vCPUs (AMD EPYC).", "RPBE single point, with a search for lower electronic states, in the DFT code, 3 runs (128 to 144 atoms): 16 to 32 s each on one H200.", "RPBE single point, with a search for lower electronic states, in the DFT code, 2 runs (128 to 145 atoms): 100 to 754 s each on 16 vCPUs (AMD EPYC, Intel Xeon).", "r²SCAN relaxation, in which at least one calculation stopped for want of memory: 581 s on 8 vCPUs (AMD EPYC).", "r²SCAN relaxation (144 atoms): 20 s on one H200.", "r²SCAN relaxation (145 atoms): 805 s on 16 vCPUs (Intel Xeon).", "r²SCAN relaxation (144 atoms): 20 s on one H100.", "r²SCAN single point, with a search for lower electronic states, in the DFT code (145 atoms): 104 s on one H100.", "PBEsol single point, with a search for lower electronic states, in the DFT code (145 atoms): 34 s on one H100.", "RPBE single point, with a search for lower electronic states, in the DFT code (145 atoms): 31 s on one H100."]}